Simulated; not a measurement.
{"series": "Adsorption of CF3 on bare oxides", "what_changes": "the oxide", "about": "These values are gathered from the members' own records, and the series may have further members that aren't given here. A pair of members is compared in the methods that have both. The methods disagree on it if two put it in opposite orders, each by more than any stated margin, and it's otherwise too close to tell if one is within that margin. Signs are counted likewise. A percentage is null where the mean size is within the margin. Agreement between methods doesn't show that they're right.", "quantities": [{"quantity": "adsorption energy, in eV", "methods_and_checks": ["Plane-wave PAW DFT, with one adsorbate in a periodic slab's cell. A learned potential proposed the poses, r²SCAN+rVV10 relaxed the best, and the other functionals took its lowest structure, which they relaxed again on metals and left as it was elsewhere, so another form may be lower in them. Each value is for the lowest structure found in which the adsorbate stays whole, counted from the clean slab and the free adsorbate, and is negative for binding. A member that reacted in every start, or in effect in its lowest structure, is missing. Reactions weren't searched for and no barrier was calculated, so a member with no remark on a lower product may be only metastable too. Members can also differ in their cell, as each one's coverage shows, and unlike surfaces in their slab's thickness and in how fully they're ended."], "members": [{"member": "bare α-Al₂O₃(0001)", "note": "0.7 per nm²; F bonded to the surface's Al at 2.05 Å; its class is unchecked against measurements", "r²SCAN+rVV10": -0.45, "rev-vdW-DF2": -0.31, "RPBE-D3": -0.22, "HSE06-D3": -0.34, "ωB97M-V": -0.41}, {"member": "bare anatase TiO₂(101)", "note": "0.9 per nm²; C bonded to the surface's O at 1.32 Å; on a denser k-mesh than usual; this state may have a partly filled band, so its energy may depend more than usual on the coverage; its class is unchecked against measurements; its own record has a doubt", "r²SCAN+rVV10": -2.07, "rev-vdW-DF2": -2.07, "RPBE-D3": -1.8}, {"member": "bare monoclinic ZrO₂(-111)", "note": "0.8 per nm²; C bonded to the surface's O at 1.29 Å; the search also met a lower product of a reaction, at -3.01 eV in r²SCAN+rVV10; its class is unchecked against measurements", "r²SCAN+rVV10": -1.57, "rev-vdW-DF2": -1.43, "RPBE-D3": -1.08, "HSE06-D3": -1.47, "ωB97M-V": -1.55}, {"member": "bare monoclinic HfO₂(-111)", "note": "0.8 per nm²; C bonded to the surface's O at 1.28 Å; its class is unchecked against measurements", "r²SCAN+rVV10": -1.3, "rev-vdW-DF2": -1.16, "RPBE-D3": -0.81, "HSE06-D3": -1.22, "ωB97M-V": -1.28}], "agreement": {"margin": 0.05, "all methods": {"on_each_member's_sign": {"agree": 4, "disagree": 0}, "on_each_pair's_order": {"agree": 6, "disagree": 0}}, "rev-vdW-DF2 against r²SCAN+rVV10": {"on_each_member's_sign": {"agree": 4, "disagree": 0}, "on_each_pair's_order": {"agree": 6, "disagree": 0}, "mean_difference": 0.105, "mean_absolute_difference_as_percent_of_the_mean_size": 7.8, "mean_absolute_difference_in_changes_between_members_as_percent_of_their_mean_size": 8.2}, "RPBE-D3 against r²SCAN+rVV10": {"on_each_member's_sign": {"agree": 4, "disagree": 0}, "on_each_pair's_order": {"agree": 6, "disagree": 0}, "mean_difference": 0.37, "mean_absolute_difference_as_percent_of_the_mean_size": 27.5, "mean_absolute_difference_in_changes_between_members_as_percent_of_their_mean_size": 19.5}, "HSE06-D3 against r²SCAN+rVV10": {"on_each_member's_sign": {"agree": 3, "disagree": 0}, "on_each_pair's_order": {"agree": 3, "disagree": 0}, "mean_difference": 0.0967, "mean_absolute_difference_as_percent_of_the_mean_size": 8.7, "mean_absolute_difference_in_changes_between_members_as_percent_of_their_mean_size": 2.7}, "ωB97M-V against r²SCAN+rVV10": {"on_each_member's_sign": {"agree": 3, "disagree": 0}, "on_each_pair's_order": {"agree": 3, "disagree": 0}, "mean_difference": 0.0267, "mean_absolute_difference_as_percent_of_the_mean_size": 2.4, "mean_absolute_difference_in_changes_between_members_as_percent_of_their_mean_size": 1.8}}}]}